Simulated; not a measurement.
{"material": "amorphous Al₃₆Si₃₆Ta₂₈ oxide", "family": "silicate, aluminate and oxynitride glasses", "design": {"Al": 36, "Mg": 0, "Sr": 0, "La": 0, "Y": 0, "Sc": 0, "Ta": 28, "Ti": 0, "nitrogen": 0}, "nominal_atomic_percent": {"Al": 12.16, "Si": 12.16, "Ta": 9.46, "O": 66.22}, "method": "One small cell of this glass, which a learned potential quenched from the melt. r²SCAN in the DFT code relaxed the atoms without spin, in a cell whose volume the potential had set, and HSE06 was run on the result. A gap lies between a cell's highest filled and lowest empty levels at Γ, so tail and defect states count. The formation energy is from the elements' crystals and O₂ and N₂ molecules, with no correction. The quench is many orders of magnitude faster than any real melt's, and the glass has no hydrogen or pores, so a deposited film may be denser or lighter. This composition may crystallise or unmix when it is really melted.", "check_against_measurements": "None of these values has been checked against measurements.", "atoms_in_the_cell": {"Al": 10, "O": 55, "Si": 10, "Ta": 8}, "shows_crystalline_order": false, "formation_energy_ev_per_atom": -2.975, "r2scan_gap_ev": 3.803, "hse06_gap_ev": 4.952, "relaxation": {"converged": true, "steps": 8, "energy_change_ev": -0.205, "largest_force_left_ev_per_angstrom": 0.031}, "structure_from_the_learned_potential": {"cubic_cell_side_angstrom": 10.683, "positions_angstrom": {"Al": [[3.377, 1.021, 0.223], [5.176, 5.815, 10.602], [8.77, 8.197, 9.904], [6.546, 7.339, 4.16], [8.828, 2.599, 2.312], [7.908, 4.895, 1.231], [4.204, 3.292, 1.426], [3.893, 8.391, 9.604], [3.058, 4.733, 6.732], [0.355, 1.544, 6.367]], "O": [[2.174, 1.611, 6.557], [6.535, 6.071, 1.038], [2.663, 1.722, 9.351], [7.308, 1.024, 6.709], [8.964, 6.122, 1.921], [0.69, 6.982, 2.396], [3.018, 7.677, 5.887], [8.612, 6.725, 9.05], [8.295, 7.612, 4.186], [2.295, 8.616, 1.407], [9.341, 3.634, 0.868], [7.714, 1.384, 1.681], [2.816, 4.358, 8.432], [4.986, 7.656, 0.146], [7.688, 3.902, 2.757], [1.617, 5.206, 5.971], [8.782, 1.801, 9.804], [10.044, 0.937, 7.624], [5.688, 3.444, 7.486], [1.237, 5.345, 0.16], [6.643, 0.733, 9.324], [8.858, 4.177, 8.916], [9.972, 5.576, 7.031], [2.615, 2.667, 0.93], [10.4, 8.171, 10.568], [5.037, 3.612, 2.854], [10.118, 5.199, 4.455], [5.681, 7.927, 5.562], [6.022, 8.109, 2.658], [0.962, 0.045, 2.429], [3.712, 3.47, 5.705], [7.537, 8.502, 0.412], [0.272, 7.984, 4.859], [6.904, 3.73, 0.156], [2.459, 7.446, 9.793], [7.37, 5.425, 7.076], [1.914, 9.795, 7.168], [4.942, 1.921, 0.475], [5.677, 5.63, 9.026], [2.66, 9.532, 3.919], [0.458, 0.327, 5.032], [10.594, 3.156, 6.026], [3.952, 4.689, 0.377], [8.601, 9.461, 8.688], [6.24, 5.626, 4.12], [0.458, 3.051, 9.669], [10.125, 2.033, 3.22], [3.475, 0.188, 1.72], [4.703, 0.828, 7.468], [4.595, 5.801, 6.748], [4.506, 8.257, 7.973], [4.424, 1.222, 4.994], [6.594, 3.053, 4.888], [2.032, 2.051, 3.942], [3.556, 10.15, 9.739]], "Si": [[5.891, 5.053, 7.589], [3.064, 2.09, 5.192], [4.513, 7.531, 6.552], [2.39, 9.905, 2.341], [8.72, 5.539, 8.02], [9.591, 3.226, 9.967], [0.095, 4.736, 5.888], [6.318, 4.114, 3.681], [6.359, 7.754, 1.157], [0.692, 1.131, 3.597]], "Ta": [[1.187, 7.29, 0.525], [9.804, 6.753, 3.475], [8.335, 0.522, 8.271], [6.833, 1.872, 0.125], [5.756, 2.01, 6.229], [3.044, 0.403, 8.065], [2.142, 3.867, 10.09], [1.699, 8.946, 5.421]]}}, "structure_relaxed_by_dft": {"cubic_cell_side_angstrom": 10.683, "positions_angstrom": {"Al": [[3.377, 1.024, 0.24], [5.179, 5.804, 10.611], [8.749, 8.199, 9.835], [6.606, 7.36, 4.169], [8.834, 2.557, 2.29], [7.909, 4.862, 1.231], [4.178, 3.304, 1.443], [3.922, 8.393, 9.625], [3.081, 4.726, 6.776], [0.344, 1.527, 6.377]], "O": [[2.164, 1.591, 6.585], [6.549, 6.039, 1.043], [2.628, 1.709, 9.378], [7.237, 0.987, 6.67], [8.985, 6.037, 1.964], [0.635, 7.187, 2.354], [3.058, 7.697, 5.883], [8.58, 6.716, 9.013], [8.357, 7.622, 4.165], [2.274, 8.742, 1.275], [9.331, 3.598, 0.843], [7.745, 1.341, 1.625], [2.801, 4.388, 8.478], [5.014, 7.642, 0.161], [7.673, 3.842, 2.745], [1.654, 5.17, 5.976], [8.759, 1.794, 9.773], [9.996, 0.923, 7.601], [5.715, 3.433, 7.53], [1.231, 5.382, 0.195], [6.637, 0.711, 9.337], [8.86, 4.184, 8.893], [9.988, 5.584, 7.006], [2.59, 2.674, 0.948], [10.399, 8.175, 10.454], [5.022, 3.648, 2.859], [10.193, 5.172, 4.428], [5.727, 7.924, 5.579], [6.06, 8.097, 2.66], [0.957, 0.105, 2.415], [3.755, 3.422, 5.789], [7.569, 8.466, 0.402], [0.311, 7.926, 4.958], [6.91, 3.717, 0.121], [2.499, 7.429, 9.794], [7.373, 5.407, 7.047], [1.904, 9.781, 7.194], [4.933, 1.933, 0.501], [5.707, 5.631, 9.038], [2.611, 9.508, 3.884], [0.462, 0.305, 5.036], [10.598, 3.146, 6.047], [3.937, 4.689, 0.377], [8.541, 9.474, 8.631], [6.299, 5.632, 4.112], [0.45, 3.095, 9.652], [10.109, 2.049, 3.265], [3.48, 0.238, 1.772], [4.635, 0.832, 7.467], [4.611, 5.8, 6.764], [4.534, 8.265, 7.984], [4.404, 1.222, 4.989], [6.538, 3.066, 4.906], [2.012, 2.074, 3.987], [3.589, 10.156, 9.769]], "Si": [[5.908, 5.047, 7.604], [3.044, 2.079, 5.229], [4.544, 7.541, 6.553], [2.366, 9.942, 2.323], [8.721, 5.534, 7.983], [9.57, 3.211, 9.937], [0.12, 4.728, 5.885], [6.323, 4.12, 3.679], [6.392, 7.727, 1.164], [0.678, 1.142, 3.62]], "Ta": [[1.177, 7.355, 0.485], [9.836, 6.735, 3.466], [8.281, 0.529, 8.238], [6.812, 1.87, 0.125], [5.712, 2.023, 6.223], [3.02, 0.374, 8.104], [2.106, 3.915, 10.132], [1.707, 8.939, 5.425]]}}, "run_times": ["a learned potential's quench at 7 K/ps in LAMMPS, 4 melts to a run, 4 runs (397 to 400 atoms): 4,213 to 4,289 s each on 4 vCPUs (AMD EPYC).", "a learned potential's quench of 6 small cells in LAMMPS (83 atoms): 212 s on 4 vCPUs (AMD EPYC).", "r²SCAN relaxation, 6 runs (83 atoms): 46 to 115 s each on 16 vCPUs (AMD EPYC, Intel Xeon).", "r²SCAN single point, 6 runs (83 atoms): 7 to 28 s each on 16 vCPUs (AMD EPYC, Intel Xeon).", "HSE06 single point, 6 runs (83 atoms): 36 to 131 s each on 16 vCPUs (AMD EPYC, Intel Xeon)."]}